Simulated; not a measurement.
{"formula": "Y3Ga5SnO14", "space_group": "P321", "property": "dielectric response", "method": {"name": "r²SCAN perturbation theory, at 0 K", "program": "dft", "known_error": "In our tests against measurements, in r²SCAN, electronic permittivities of main-group and closed-shell compounds were typically 4% too high (65 crystals)."}, "notes": ["The indices and the reflectance, at normal incidence, hold well below the gap and above the vibrations, and the polarisability is by Clausius and Mossotti's relation. A single permittivity is a mean over directions, and the single index and the reflectance follow from the mean electronic permittivity. The principal indices are listed lowest first, and the birefringence is their spread.", "Tensors have x along a and y in the plane of a and b, and a Born tensor is that of the atom at its site's listed position, with a row for each direction of the field. An element's sites are numbered in the structure's order.", "The listed frequencies are harmonic, at Γ and transverse, with each degenerate set given once, and a negative one is imaginary. Stability away from Γ wasn't calculated.", "The values leave out spin–orbit coupling.", "The remaining notes are on the crystal's structure and ground state.", "The gap in r²SCAN is typically 20 to 30% too narrow, by our tests."], "caution": "Some of these results are doubtful; see the notes after them.", "structure": {"cell": {"a": 7.997, "c": 5.099}, "sites": [["Y", "3e", 0.4266, 0, 0], ["Ga", "2d", "1/3", "2/3", 0.4647], ["Ga", "3f", 0.7554, 0, 0.5], ["Sn", "1a", 0, 0, 0], ["O", "2d", "1/3", "2/3", 0.8188], ["O", "6g", 0.0721, 0.2303, 0.7535], ["O", "6g", 0.1334, 0.6714, 0.2889]], "relaxed_in": "r²SCAN", "starting_structure": "a guess, made by putting other elements into another crystal's structure, and relaxing or resizing it with learned potentials"}, "values": {"static_permittivity": null, "electronic_permittivity": 3.73, "ionic_permittivity": null, "refractive_index": 1.93, "principal_refractive_indices": [1.917, 1.917, 1.96], "birefringence": 0.044, "reflectance_below_the_gap": 0.101, "electronic_polarisability_Å3_per_formula_unit": 32.1, "static_permittivity_tensor": null, "electronic_permittivity_tensor": [[3.67, 0, 0], [0, 3.67, 0], [0, 0, 3.84]], "born_charges_e": [{"site": "Y", "mean": 3.84, "tensor": [[4.11, 0, 0], [0, 3.69, -0.13], [0, -0.04, 3.71]]}, {"site": "Ga1", "mean": 2.66, "tensor": [[2.54, -0.08, 0], [0.08, 2.54, 0], [0, 0, 2.89]]}, {"site": "Ga2", "mean": 3.04, "tensor": [[3.17, 0, 0], [0, 2.73, 0.22], [0, -0.03, 3.22]]}, {"site": "Sn", "mean": 3.87, "tensor": [[3.71, 0, 0], [0, 3.71, 0], [0, 0, 4.17]]}, {"site": "O1", "mean": -2.06, "tensor": [[-1.97, 0.05, 0], [-0.05, -1.97, 0], [0, 0, -2.23]]}, {"site": "O2", "mean": -2.15, "tensor": [[-2.01, 0.16, 0.44], [0.2, -2.17, 0.1], [0.42, 0.02, -2.26]]}, {"site": "O3", "mean": -2.13, "tensor": [[-2.29, 0.15, 0.06], [0.07, -1.99, -0.41], [0.04, -0.43, -2.12]]}], "infrared_active_frequencies_cm-1": [-60, 67, 85, 106, 116, 128, 154, 165, 174, 197, 215, 230, 236, 244, 271, 287, 296, 322, 336, 351, 356, 445, 502, 524, 540, 542, 580, 597, 607, 639, 662, 700, 716, 738], "permittivity_that_each_adds": null, "other_optical_frequencies_cm-1": [152, 178, 227, 277, 363, 555, 592, 664, 691, 755], "highest_polar_longitudinal_frequency_cm-1": 751}, "ground_state": {"method": "r²SCAN", "program": "dft", "energy_above_hull_meV_per_atom": 64, "magnetic_order": "none"}, "notes_on_the_results": {"notes": ["The static permittivity is too unsure to count as a result. A vibration at Γ is imaginary, at 60i cm⁻¹, so in r²SCAN the crystal would distort, unless zero-point motion or heat holds it. The ions' response holds only at a minimum. Moving the atoms along the vibration at 60i cm⁻¹ would lower the space group to P3. From the electrons and the real vibrations alone, the static permittivity would be 30.4 in the plane of a and b and 11.1 along c, with a mean of 24.0. That leaves out a polar vibration that came out imaginary or at zero, so a real crystal's value may be far higher for a field along that vibration's dipole.", "The lowest optical vibration's kinetic energy is 66% O and 32% Y, and the highest one's 94% O.", "By site, the lowest vibration's kinetic energy is 62% O3 and 32% Y."]}, "run_times": {"this_property": ["r²SCAN DFPT Γ-point phonons, permittivity and Born charges with their ground state (23 atoms, 36 k-points, further k-points of its own for the field's response): 65 s on 16 vCPUs (Intel Xeon)."]}}